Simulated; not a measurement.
{"series": "Wet etching by water, helped by acetic acid, with 3 further water molecules: Si–OSiH₃, with OSiH₃ or CH₃ on the centre", "what_changes": "the number of CH₃ groups on the centre", "about": "These values are gathered from the members' own records, and the series may have further members that aren't given here. A pair of members is compared in the methods that have both. The methods disagree on it if two put it in opposite orders, each by more than any stated margin, and it's otherwise too close to tell if one is within that margin. Signs are counted likewise. A percentage is null where the mean size is within the margin. Agreement between methods doesn't show that they're right.", "quantities": [{"quantity": "the free-energy barrier at 25 °C, in kJ/mol, as the largest rise from the separate reactants, their complex or an intermediate", "methods_and_checks": ["Each cluster is a free molecule, whose name gives the bond that breaks after a dash, or as atoms 1 and 2 of its SMILES, and one step's rate isn't a film's etch rate. The functionals' values are def2-TZVPD single points by PySCF 2.15.1, in SMD water unless another continuum is named, on B3LYP-D4's structures, which a learned potential proposed, and with B3LYP-D4's vibrations. Any CCSD(T) is Psi4 1.11's DLPNO, with MP2's correction to the basis limit and ωB97M-V's solvation. The separate reactants are the cluster alone, and the etchant with its waters, each at 1 mol/L but for water, which is pure. Every method's barrier is along the path whose top is the lowest found by ωB97M-V, though it may start from a minimum beside that path, and every method's highest free energy is on that same path, which needn't be the lowest by the other methods. These calculations missed their check against measurements. ωB97M-V's barriers are 13 kJ/mol (17%) off on average for molecules in water, and order 49 of 53 clearly different pairs rightly, but its differences are about as far off as the measured ones are large. Against films' etch rates it's 27 kJ/mol (30%) off for Si, Ge and their compounds, and 44 (54%) too low for metals' oxides. It orders only 24 of 35 clear pairs of films rightly, and wrongly makes nitride faster than silica in dilute HF, and Ge slower than Si in H₂O₂.", "Water's own path also runs in such a bath, so a barrier above water's doesn't mean that this etchant slows the step."], "members": [{"member": "Si(OSiH₃)₂(CH₃)–OSiH₃", "note": "Associative.", "ωB97M-V": 103.3, "PBE0-D3(BJ)": 96.2, "r²SCAN-D4": 88.5, "LC-ωPBE-D3(BJ)": 99.5, "ωB97M-V in C-PCM": 100.0}, {"member": "Si(CH₃)₃–OSiH₃", "note": "Direct.", "ωB97M-V": 107.5, "PBE0-D3(BJ)": 109.5, "r²SCAN-D4": 107.5, "LC-ωPBE-D3(BJ)": 109.4, "ωB97M-V in C-PCM": 115.3}], "agreement": {"margin": 4.0, "all methods": {"on_each_member's_sign": {"agree": 2, "disagree": 0}, "on_each_pair's_order": {"agree": 1, "disagree": 0}}, "PBE0-D3(BJ) against ωB97M-V": {"on_each_member's_sign": {"agree": 2, "disagree": 0}, "on_each_pair's_order": {"agree": 1, "disagree": 0}, "mean_difference": -2.55, "mean_absolute_difference_as_percent_of_the_mean_size": 4.3, "mean_absolute_difference_in_changes_between_members_as_percent_of_their_mean_size": 216.7}, "r²SCAN-D4 against ωB97M-V": {"on_each_member's_sign": {"agree": 2, "disagree": 0}, "on_each_pair's_order": {"agree": 1, "disagree": 0}, "mean_difference": -7.4, "mean_absolute_difference_as_percent_of_the_mean_size": 7.0, "mean_absolute_difference_in_changes_between_members_as_percent_of_their_mean_size": 352.4}, "LC-ωPBE-D3(BJ) against ωB97M-V": {"on_each_member's_sign": {"agree": 2, "disagree": 0}, "on_each_pair's_order": {"agree": 1, "disagree": 0}, "mean_difference": -0.95, "mean_absolute_difference_as_percent_of_the_mean_size": 2.7, "mean_absolute_difference_in_changes_between_members_as_percent_of_their_mean_size": 135.7}, "ωB97M-V in C-PCM against ωB97M-V": {"on_each_member's_sign": {"agree": 2, "disagree": 0}, "on_each_pair's_order": {"agree": 1, "disagree": 0}, "mean_difference": 2.25, "mean_absolute_difference_as_percent_of_the_mean_size": 5.3, "mean_absolute_difference_in_changes_between_members_as_percent_of_their_mean_size": 264.3}}}, {"quantity": "the path's highest free energy above the separate reactants at 25 °C, in kJ/mol", "methods_and_checks": ["Each cluster is a free molecule, whose name gives the bond that breaks after a dash, or as atoms 1 and 2 of its SMILES, and one step's rate isn't a film's etch rate. The functionals' values are def2-TZVPD single points by PySCF 2.15.1, in SMD water unless another continuum is named, on B3LYP-D4's structures, which a learned potential proposed, and with B3LYP-D4's vibrations. Any CCSD(T) is Psi4 1.11's DLPNO, with MP2's correction to the basis limit and ωB97M-V's solvation. The separate reactants are the cluster alone, and the etchant with its waters, each at 1 mol/L but for water, which is pure. Every method's barrier is along the path whose top is the lowest found by ωB97M-V, though it may start from a minimum beside that path, and every method's highest free energy is on that same path, which needn't be the lowest by the other methods. These calculations missed their check against measurements. ωB97M-V's barriers are 13 kJ/mol (17%) off on average for molecules in water, and order 49 of 53 clearly different pairs rightly, but its differences are about as far off as the measured ones are large. Against films' etch rates it's 27 kJ/mol (30%) off for Si, Ge and their compounds, and 44 (54%) too low for metals' oxides. It orders only 24 of 35 clear pairs of films rightly, and wrongly makes nitride faster than silica in dilute HF, and Ge slower than Si in H₂O₂.", "Water's own path also runs in such a bath, so a barrier above water's doesn't mean that this etchant slows the step."], "members": [{"member": "Si(OSiH₃)₂(CH₃)–OSiH₃", "ωB97M-V": 103.3, "PBE0-D3(BJ)": 96.2, "r²SCAN-D4": 88.5, "LC-ωPBE-D3(BJ)": 99.5, "ωB97M-V in C-PCM": 100.0}, {"member": "Si(CH₃)₃–OSiH₃", "ωB97M-V": 107.5, "PBE0-D3(BJ)": 109.5, "r²SCAN-D4": 107.5, "LC-ωPBE-D3(BJ)": 109.4, "ωB97M-V in C-PCM": 115.3}], "agreement": {"margin": 4.0, "all methods": {"on_each_member's_sign": {"agree": 2, "disagree": 0}, "on_each_pair's_order": {"agree": 1, "disagree": 0}}, "PBE0-D3(BJ) against ωB97M-V": {"on_each_member's_sign": {"agree": 2, "disagree": 0}, "on_each_pair's_order": {"agree": 1, "disagree": 0}, "mean_difference": -2.55, "mean_absolute_difference_as_percent_of_the_mean_size": 4.3, "mean_absolute_difference_in_changes_between_members_as_percent_of_their_mean_size": 216.7}, "r²SCAN-D4 against ωB97M-V": {"on_each_member's_sign": {"agree": 2, "disagree": 0}, "on_each_pair's_order": {"agree": 1, "disagree": 0}, "mean_difference": -7.4, "mean_absolute_difference_as_percent_of_the_mean_size": 7.0, "mean_absolute_difference_in_changes_between_members_as_percent_of_their_mean_size": 352.4}, "LC-ωPBE-D3(BJ) against ωB97M-V": {"on_each_member's_sign": {"agree": 2, "disagree": 0}, "on_each_pair's_order": {"agree": 1, "disagree": 0}, "mean_difference": -0.95, "mean_absolute_difference_as_percent_of_the_mean_size": 2.7, "mean_absolute_difference_in_changes_between_members_as_percent_of_their_mean_size": 135.7}, "ωB97M-V in C-PCM against ωB97M-V": {"on_each_member's_sign": {"agree": 2, "disagree": 0}, "on_each_pair's_order": {"agree": 1, "disagree": 0}, "mean_difference": 2.25, "mean_absolute_difference_as_percent_of_the_mean_size": 5.3, "mean_absolute_difference_in_changes_between_members_as_percent_of_their_mean_size": 264.3}}}]}